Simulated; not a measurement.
{"property": "segregation of a dopant, solute or vacancy to a planar fault", "host": "W", "host_structure": "bcc", "fault": "top of the slip by 1/2[1 -1 1] on (1 1 0)", "guest": "Zn on a site of W", "series": ["Guests on sites of W at the top of the slip by 1/2[1 -1 1] on (1 1 0) in bcc W"], "definition": "A segregation energy is that of the cell with the guest at a site, less that with it at the reference, 10.2 Å from the fault's middle. A negative one means that the fault binds the guest. The crystal has slipped by 0.50 of the vector, where its energy is highest, so a negative one lowers the barrier to slip.", "method": "r²SCAN, with plane waves and PAW, in a fixed periodic cell of 120 sites, in which the faults lie 23 Å apart and the guest 9.0 Å from its images. The learned potential PET-MAD, which knows no charge, relaxed 15 starts, with the guest or its neighbours pushed off each site. r²SCAN relaxed every atom, from each ideal site, keeping each start's symmetry, with each atomic plane's centre held sideways. The plane waves faded out smoothly about a cutoff of 360 eV, with Gaussian smearing of 0.2 eV, and energies are taken to zero width. It was relaxed on 4×3×1 k-points, and its energy is on 7×6×2 (generalised). The DFT code's search for lower electronic states ran on each final structure, on the coarser mesh, and included magnetic ones. PBEsol and RPBE repeated the main sites as single points on r²SCAN's structures, at 330 and 330 eV. The structures were scaled by 0.995 for PBEsol and 1.009 for RPBE, which brings the pure host to that functional's own volume. There is no spin–orbit coupling, and no vibration or temperature. Neighbours are listed out to 3.35 Å, or to 1.22 times the nearest one's distance if that is more.", "known_errors": "These segregation energies haven't been checked against measurements. Wider or longer cells, or denser k-meshes, moved the energies of ten substitutional solutes in nonmagnetic elemental metals by 0.005 eV (5%) on average, and at most by 0.02. Larger cells weren't tried in compounds. A search with three times the starts and no symmetry changed one of 13 cases drawn at random, none of them an interstitial, by over 0.01 eV. That was Ni in TiN, by 0.06, which can leave its site in several directions. A metal's expansion is an estimate, corrected by the finer mesh's stress and a guessed stiffness, and can differ by 0.05 Å from its relaxed structure's.", "doubts": ["Some of these results are doubtful; see the notes after them."], "segregation_energy_on_the_site_nearest_the_fault's_middle_eV": {"r2SCAN": -0.806, "PBEsol": -0.709, "RPBE": -0.698}, "agreement": "The methods agree on the sign. They span 0.108, or 15% of their mean size.", "sites": [{"height_ang": -1.22, "segregation_energy_eV": {"r2SCAN": -0.806, "PBEsol": -0.709, "RPBE": -0.698}, "r2SCAN": {"without_the_guest": {"neighbours_ang": "6 W at 2.744, 2 W at 2.796, 4 W at 3.169", "bader_charge_e": 0.0}, "neighbours_ang": "2 W at 2.727, 1 W at 2.740, 1 W at 2.745, 2 W at 2.769, 1 W at 2.772, 1 W at 2.777, 2 W at 3.101, 1 W at 3.129, 1 W at 3.136", "move_off_the_site_ang": 0.04, "bader_charge_e": -0.09, "segregation_on_the_coarser_mesh_eV": -0.839}}, {"height_ang": -3.46, "segregation_energy_eV": {"r2SCAN": -0.046, "PBEsol": 0.011, "RPBE": -0.008}, "r2SCAN": {"without_the_guest": {"neighbours_ang": "2 W at 2.738, 6 W at 2.744, 2 W at 3.164, 4 W at 3.169", "bader_charge_e": 0.0}, "neighbours_ang": "2 W at 2.755, 2 W at 2.766, 4 W at 2.772, 1 W at 3.113, 1 W at 3.119, 2 W at 3.125, 1 W at 3.138, 1 W at 3.146", "move_off_the_site_ang": 0.0, "bader_charge_e": -0.01, "segregation_on_the_coarser_mesh_eV": -0.035}}, {"height_ang": -5.69, "segregation_energy_eV": {"r2SCAN": 0.049}, "r2SCAN": {"without_the_guest": {"neighbours_ang": "2 W at 2.738, 6 W at 2.744, 4 W at 3.166, 2 W at 3.169", "bader_charge_e": 0.0}, "neighbours_ang": "3 W at 2.762, 4 W at 2.766, 1 W at 2.771, 4 W at 3.126, 1 W at 3.137, 1 W at 3.143", "move_off_the_site_ang": 0.01, "bader_charge_e": 0.0, "segregation_on_the_coarser_mesh_eV": 0.057}}, {"height_ang": -7.93, "segregation_energy_eV": {"r2SCAN": 0.027}, "r2SCAN": {"without_the_guest": {"neighbours_ang": "8 W at 2.745, 6 W at 3.169", "bader_charge_e": 0.0}, "neighbours_ang": "3 W at 2.764, 5 W at 2.770, 3 W at 3.129, 2 W at 3.133, 1 W at 3.142", "move_off_the_site_ang": 0.0, "bader_charge_e": 0.0, "segregation_on_the_coarser_mesh_eV": 0.045}}, {"height_ang": -10.18, "role": "the reference", "stands_at_eV": 0.0, "r2SCAN": {"without_the_guest": {"neighbours_ang": "8 W at 2.744, 6 W at 3.169", "bader_charge_e": 0.0}, "neighbours_ang": "3 W at 2.764, 5 W at 2.770, 2 W at 3.127, 3 W at 3.133, 1 W at 3.142", "move_off_the_site_ang": 0.0, "bader_charge_e": 0.0}}], "change_in_the_fault's_energy_for_each_percent_of_those_sites_mJ_per_m2": {"about": "It's an estimate for dilute guests spread at random, with no segregation. One part sums the energies on the 6 atomic planes of W nearest the fault, and is uncertain by about 3.7, from the reference alone. The other is from the clean fault's energies in the DFT code under biaxial strains of ±2%, as each per cent changes the lattice by −0.035%, taken as alike along all axes.", "r2SCAN": -36.9, "its_parts": {"from_the_sites": -36.2, "from_the_lattice": -0.7}}, "relaxation_volume_at_the_reference_from_the_cell's_pressure_r2SCAN_ang3": -1.7, "clean_fault_r2SCAN": {"energy_mJ_per_m2": 1942, "expansion_along_the_normal_ang": 0.18, "volume_for_each_site_ang3": 16.04}, "perfect_crystal_r2SCAN": {"space_group": "Im-3m (229)", "unstrained_cell_to_which_the_indices_refer": {"a_ang": 3.169, "b_ang": 3.169, "c_ang": 3.169, "alpha": 90.0, "beta": 90.0, "gamma": 90.0}, "bulk_modulus_at_fixed_shape_and_sites_GPa": 319}, "structures_r2SCAN": {"about": "The atoms are those nearest the guest, in Å from it, with z along the fault's normal.", "cell_ang": [[7.318, -5.175, 0.0], [1.83, 10.35, 0.0], [0.457, -1.294, 22.59]], "at_a_height_of_-1.22_ang": ["Zn 0.000 0.000 0.000", "W 0.921 1.303 -2.208", "W -0.927 -1.307 -2.207", "W 2.739 -0.012 0.074", "W -2.744 0.005 0.073", "W 1.366 -0.018 2.406", "W -1.375 0.013 2.406", "W -0.926 2.613 0.035", "W 0.919 -2.620 0.033", "W 1.800 -1.276 -2.177", "W -1.806 1.272 -2.178", "W 1.801 2.559 0.034", "W -1.808 -2.562 0.036", "W 0.468 2.614 2.487", "W -0.475 -2.619 2.488", "W 2.279 -2.572 2.452", "W -2.282 2.570 2.458", "W -0.002 -0.002 -4.438", "W 3.661 1.288 -2.196", "W -0.006 3.883 -2.198", "W 0.001 -3.887 -2.198", "W -3.666 -1.294 -2.196", "W 3.657 -2.587 0.013", "W 3.202 2.586 2.466", "W -3.206 -2.593 2.468", "W 4.115 0.003 2.487", "W 0.454 -1.290 4.695", "W -0.459 1.285 4.696"], "at_the_reference": ["Zn 0.000 0.000 0.000", "W -0.927 2.603 0.001", "W 0.922 1.301 -2.257", "W 0.922 1.300 2.260", "W 2.768 -0.007 0.000", "W -0.927 -1.310 -2.255", "W 0.922 -2.612 0.001", "W -0.926 -1.309 2.261", "W -2.772 -0.002 0.001", "W -1.808 1.273 -2.210", "W 1.805 -1.282 -2.210", "W -1.810 1.274 2.216", "W 1.806 -1.283 2.216", "W 1.810 2.557 0.000", "W -1.814 -2.566 0.000", "W -0.005 3.880 -2.235", "W 3.662 1.287 -2.236", "W -0.004 3.879 2.241", "W -0.002 -0.004 -4.481", "W 3.662 1.287 2.241", "W -0.002 -0.004 4.483", "W 3.657 -2.592 0.001", "W 0.001 -3.888 -2.235", "W -3.665 -1.295 -2.235", "W 0.000 -3.887 2.241", "W -3.665 -1.295 2.241"]}, "notes_on_the_results": {"doubts": ["The two farthest sites differ by 0.027 eV, or 3% of the largest energy near the fault, so the reference is that uncertain."]}, "run_times": ["r²SCAN relaxation of the perfect crystal, in the DFT code (1 atoms): 11 s on 8 vCPUs (AMD EPYC).", "r²SCAN single points of the perfect crystal, in the DFT code (10 atoms): 65 s on 8 vCPUs (AMD EPYC).", "r²SCAN relaxations and single points along a slip, in the DFT code (10 atoms): 634 s on 16 vCPUs (AMD EPYC).", "a search of a guest's sites and forms on the learned potential PET-MAD (120 atoms): 42 s on 16 vCPUs (Intel Xeon).", "r²SCAN runs of the wide cell without a guest, in the DFT code, 2 runs (120 atoms): 487 to 864 s each on 16 vCPUs (AMD EPYC, Intel Xeon).", "r²SCAN relaxation and single point of a guest at one site, in the DFT code, 5 runs (120 atoms): 1,707 to 2,226 s each on 16 vCPUs (Intel Xeon 6975P-C).", "PBEsol search for the perfect crystal's volume, in the DFT code (1 atoms): 5 s on 8 vCPUs (AMD EPYC).", "PBEsol single points on r²SCAN's structures, in the DFT code, 3 runs (120 atoms): 882 to 945 s each on 16 vCPUs (AMD EPYC 9755, Intel Xeon 6975P-C).", "RPBE search for the perfect crystal's volume, in the DFT code (1 atoms): 5 s on 8 vCPUs (AMD EPYC).", "RPBE single points on r²SCAN's structures, in the DFT code, 3 runs (120 atoms): 891 to 979 s each on 16 vCPUs (AMD EPYC 9755, Intel Xeon 6975P-C)."]}